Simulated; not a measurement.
{"formula": "Sr6Gd2Al4O15", "space_group": "C2", "property": "magnetic ground state among collinear orders", "method": {"name": "r²SCAN", "program": "dft", "known_error": "On compounds whose moments are Gd's in our tests, it told rightly whether a magnet has a net moment or is an antiferromagnet in 74 of 88, and gave a net moment to 14 of the 68 antiferromagnets. Its competing phases and elements may have used any of our builds. Put on one zero, their energies agreed within 0.13 meV per atom in nine of ten, but about one magnetic run in fifty ended in another state."}, "notes": ["The moments are spins alone, and a site's is that within a sphere whose radius is about 0.4 of its atom's shortest bond.", "The gap in r²SCAN is typically 20 to 30% too narrow, by our tests."], "caution": "Some of these results are doubtful; see the notes after them.", "structure": {"cell": {"a": 17.681, "b": 5.751, "c": 7.739, "beta": 90.58}, "sites": [["Sr", "2a", 0, 0, 0], ["Sr", "2b", 0, 0.9358, 0.5], ["Sr", "4c", 0.1582, 0.5703, 0.9653], ["Sr", "4c", 0.1732, 0.5537, 0.5059], ["Gd", "4c", 0.1567, 0.0468, 0.2459], ["Al", "4c", 0.0125, 0.5014, 0.226], ["Al", "4c", 0.1898, 0.058, 0.7557], ["O", "2a", 0, 0.5104, 0], ["O", "4c", 0.0399, 0.215, 0.2703], ["O", "4c", 0.0704, 0.6171, 0.6926], ["O", "4c", 0.0887, 0.6995, 0.2597], ["O", "4c", 0.1361, 0.036, 0.9461], ["O", "4c", 0.1579, 0.0431, 0.5387], ["O", "4c", 0.2381, 0.326, 0.7654], ["O", "4c", 0.2407, 0.3361, 0.2275]], "relaxed_in": "r²SCAN", "starting_structure": "a guess, made by putting other elements into another crystal's structure, and relaxing or resizing it with learned potentials"}, "values": {"magnetic_order": "ferromagnetic", "kind_of_order_is_decided_in_this_method": false, "net_moment_μB_per_formula_unit": 14.0, "magnetisation_T": 0.41, "site_moments_μB": {"Gd": 6.83}}, "ground_state": {"method": "r²SCAN", "program": "dft", "energy_above_hull_meV_per_atom": 2}, "notes_on_the_results": {"notes": ["The lowest orders that were compared lie within 1 meV per magnetic atom of each other, so in this method the crystal would order only below about 10 K, if at all, unless other pairs of spins couple more strongly.", "The magnetic order is undecided, since the lowest states are too close to rank with confidence. One of them has opposed spins and no net moment, and the values are for another.", "This is the lowest state found from 12 collinear starts. With the full k-points, and relaxed only where that promised a gain, the best other state, in which the share of Gd–Gd pairs that are opposed is none at 5.75 Å, all at 5.82 Å, all at 5.86 Å and all at 6.69 Å, lies within 0.1 meV per Gd of it. The gap depends on the order: in r²SCAN and on the same k-points, another state, with opposed spins and no net moment, has a gap that is 0.06 eV wider."]}}